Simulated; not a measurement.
{"formula": "YGeF7", "space_group": "P2_1", "property": "orbital make-up of the electronic states", "method": {"name": "r²SCAN, with Löwdin's projections of the states", "program": "our DFT code", "known_error": "In our tests on 61 crystals, our DFT code and VASP agreed within 0.05 eV on a centre and 1 point on a share nine times in ten, but another choice of orbitals often changes a share by 10 to 60% of itself, and typically moves a centre by 0.1 eV, or by 0.3 for an early metal's d and 0.7 for a metal's p."}, "notes": ["Our DFT code projects the states on free atoms' orbitals, made orthogonal by Löwdin's method, and our own script averages over energy, so counts and shares are approximate.", "A shell's centre is the mean energy of the middle 80% of its filled states, over all its element's atoms, and its marks are the means around their 10% and 90% points. Its count includes its share of the bonds, so a formally empty shell has one too.", "What a shell has below the lowest energy that is counted, as in the 2s bands of N, O and F, is left out, so its count can be short.", "Energies are from the valence-band top, and states are counted down to −12 eV, or −17 for Ge 4s. A shell may have gaps between its marks, so its centre is a mean and needn't be a level. Weight in a distant band can pull a mark far out, and the centre too.", "The shares of the highest filled and the lowest empty state are means over any states that are degenerate with them. Those within 0.3 eV can differ, since a flatter band nearby can outweigh that state.", "The rest of the states lies in shells that aren't named, such as most elements' outer s, or in no orbital, as between the atoms. At the lowest empty state it is so large that the named shells are a poor description. Most metals' empty p shells aren't projected on, so their neighbours' counts and shares take in part of that weight.", "The d shell of Y is wide enough to take in part of the neighbours' states, so its weight in the filled states can be too high.", "The remaining notes are on the crystal's structure and ground state.", "The gap of a halide in r²SCAN is typically 25 to 35% too narrow, by our tests."], "structure": {"cell": {"a": 5.806, "b": 5.371, "c": 7.852, "beta": 101.95}, "sites": [["Y", "2a", 0.1629, 0, 0.1879], ["Ge", "2a", 0.3075, 0.0146, 0.7216], ["F", "2a", 0.076, 0.6618, 0.0301], ["F", "2a", 0.0644, 0.8047, 0.7106], ["F", "2a", 0.1122, 0.2795, 0.7065], ["F", "2a", 0.262, 0.0053, 0.4893], ["F", "2a", 0.3616, 0.0275, 0.9551], ["F", "2a", 0.4806, 0.2643, 0.2628], ["F", "2a", 0.4574, 0.7319, 0.2781]], "relaxed_in": "r²SCAN", "starting_structure": "a guess, made by putting other elements into another crystal's structure, and relaxing or resizing it with learned potentials"}, "values": {"filled_shells": {"Y 4d": {"electrons_per_atom": 0.9, "centre_eV": -2.47, "lower_mark_eV": -4.4, "upper_mark_eV": -1.0}, "Ge 4s": {"electrons_per_atom": 0.5, "centre_eV": -6.93, "lower_mark_eV": -7.1, "upper_mark_eV": -6.8}, "Ge 4p": {"electrons_per_atom": 0.7, "centre_eV": -4.19, "lower_mark_eV": -4.5, "upper_mark_eV": -2.8}, "F 2p": {"electrons_per_atom": 5.6, "centre_eV": -1.75, "lower_mark_eV": -4.2, "upper_mark_eV": -0.4}}, "shares_within_0.3_eV_of_the_valence_band_top_percent": {"F 2p": 99, "Y 4d": 1}, "shares_within_0.3_eV_of_the_conduction_band_bottom_percent": {"Ge 4s": 40, "F 2p": 17, "Y 4d": 5, "the rest": 37}, "shares_of_the_highest_filled_state_percent": {"F 2p": 99}, "shares_of_the_lowest_empty_state_percent": {"Ge 4s": 39, "F 2p": 15, "Y 4d": 2, "the rest": 44}}, "ground_state": {"method": "r²SCAN", "program": "our DFT code", "energy_above_hull_meV_per_atom": 11, "magnetic_order": "none"}, "notes_on_the_results": {"notes": ["The remaining notes are on the crystal's structure and ground state.", "The crystal lies 11 meV per atom above another structure of this formula, one built by analogy with a form of YPtF₇, in space group P2_1/c."]}, "run_times": {"this_property": ["Our DFT code, r²SCAN single point with density of states (18 atoms, 100 k-points, 880-point k-mesh for the density of states): 69 s on 16 vCPUs (AMD EPYC)."]}}